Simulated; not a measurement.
{"formula": "PdSnP", "space_group": "P2_1/c", "property": "Bader charges", "method": {"name": "r²SCAN, with Bader's analysis of the density", "program": "our DFT code", "known_error": "In our tests on over 100 crystals, our DFT code's and VASP's mean charges of an element differed by 0.01 e in the median, and by about 0.3 e at most, in perchlorates, where our DFT code's match a calculation with all the electrons."}, "notes": ["A Bader charge is not an oxidation state: in a salt it's usually smaller, and in an alloy it also counts how the atoms share the space.", "Our own script averages the atoms' charges, and gives any maximum of the density on a bond between two like atoms of a non-metal or metalloid to those atoms.", "Electrons between the atoms, as in an electride, count as an atom's unless the density has a maximum there.", "The values leave out spin–orbit coupling."], "structure": {"cell": {"a": 6.715, "b": 6.345, "c": 6.396, "beta": 121.91}, "sites": [["Pd", "4e", 0.2086, 0.0178, 0.497], ["Sn", "4e", 0.3369, 0.6283, 0.6873], ["P", "4e", 0.1551, 0.1328, 0.8233]], "relaxed_in": "r²SCAN", "starting_structure": "a guess, made by putting other elements into a known structure and scaling its cell"}, "values": {"mean_charges_e": {"Pd": -0.4, "Sn": 0.75, "P": -0.35}, "mean_basin_volumes_Å3": {"Pd": 17.9, "Sn": 20.7, "P": 19.3}}, "ground_state": {"method": "r²SCAN", "program": "our DFT code", "energy_above_hull_meV_per_atom": 78, "magnetic_order": "none"}, "run_times": {"this_property": ["Our DFT code, r²SCAN single point with Bader charges (12 atoms, 384 k-points): 21 s on 16 vCPUs (AMD EPYC)."]}}